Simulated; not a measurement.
{"reaction": "Ru(dmpd)2 + SiH4 → Ru(SiH3)(dmpd) + Hdmpd", "what": "Silylation in the gas: the SiH3 of SiH4 takes the place of dmpd on Ru, and that leaves with its H.", "abbreviations": {"dmpd": "2,4-dimethylpentadienyl, C7H11", "Hdmpd": "2,4-dimethyl-1,3-pentadiene, C7H12"}, "about": "One reaction of two uncharged molecules in the gas. The first is a precursor for atomic layer or chemical vapour deposition, a fragment of one or the product of its earlier exchanges, and the other a co-reactant, etchant, by-product or radical that it may meet. Such reactions run where doses overlap, and are only analogues of those on a surface. The reaction was listed by rule, so the same pair may react faster in another way, and its molecules may never have been made. Each is taken as a monomer, though some, such as BH3 and many of Al's, dimerise. Formulas show which atoms are joined, and no multiple bonds.", "method": {"program": "PySCF 2.15.1, in Gaussian basis sets with density fitting. Elements beyond Kr have scalar-relativistic core potentials, and lighter ones no relativity.", "search": "The learned potential OrbMol-v2 searched each molecule's shapes, conformers and spins. It sought the path from random guesses with the bonds half made, and by drawing the free molecules together, and followed each saddle down on both sides. Isomers of one complex are taken to interconvert freely.", "structures": "The lowest few forms of each molecule and the lowest path's saddles were relaxed in ωB97X-D3(BJ), in def2-TZVP with def2-SVP on C and H. So were that path's intermediates, and the reactants' complex and the deepest one where the potential binds them by over 34 kJ/mol, in one whole spin. That functional also gave the harmonic vibrations (by finite differences), the dipoles, the Mayer bond orders and the Hirshfeld charges, whose free atoms are spherical, spin-restricted Hartree–Fock ones.", "energies": "Single points on those structures in def2-TZVPD, with no counterpoise correction. ωB97M-V is the main method, and each molecule has the spin that is lowest in it. Open shells are unrestricted, and so is a singlet saddle, pair's complex or molecule with a partly filled d shell, where ωB97X-D3(BJ) finds that lower. Those states were tested for stability only in that functional, from which the others start. The d⁰ molecules of Cr, Ru and Os were tested too, unless a doubt says otherwise, but are taken as open shells only where all four functionals prefer that by 8 kJ/mol or more, since exact exchange favours it. Other singlet molecules are restricted and untested. r²SCAN has no exact exchange, and usually puts barriers too low. Spin–orbit coupling is left out, but for the levels of free O, OH and halogen atoms, which are from separate first-order PBE0 runs in our DFT code.", "thermal_terms": "Ideal gases at 1 bar, of rigid rotors with unscaled harmonic vibrations, each in one conformer. The entropy of modes under about 100 cm⁻¹ is damped by Grimme's formula. All the methods share these terms.", "rates": "Transition-state theory from the free reactants over each saddle, with Eckart's tunnelling. That is in series with their meeting, as hard spheres 5 Å across, and with the products' parting, by detailed balance with such a meeting (or for a single product, with its falling apart at kT/h). They're forward rates, in the limit of high pressure, with any complex in a steady state. An error of 10 kJ/mol changes one eightfold at 300 °C. The shared entropies' error can be tenfold too, and isn't in the spread."}, "known_errors": ["Against measurements on small molecules, ωB97M-V missed three of our five marks. Its reaction enthalpies are off by 7 kJ/mol on average (8%) in 27 cases with no transition metal, which passed, and by 20 (24%) in 14 with one, which missed. Its 16 rates of abstraction are off threefold on average, which passed. Its 12 other rates are off twentyfold, and their changes between like cases by 106%, which missed. The worst are its only two of transition metals: Ti(NMe2)4 with NH3 is ten million times too slow, for no known reason, and Fe(CO)4 with H2, which changes spin, 20,000 times too fast. Its 20 activation energies are off by 7 kJ/mol (42%), which missed. In that order CCSD(T), which lacks that Ti case, is off by 6%, 16%, elevenfold, eightfold and 21%. Four more cases have no calculated rate. Nearly all the rates are of silanes and germanes, and none is of Mo, W, Ru, Rh or Ir, nor of an exchange between centres, a silylation, an addition to an oxo or a transfer of O.", "In 47 random cases with a rate, most of them small, a separate search from other random starts gave one over ten times higher in 1 (2%), by 300,000 times, and over ten times lower in 2.", "DFT refines only the potential's lowest saddle for a stage, unless that fails. "], "molecules": {"Ru(dmpd)2": {"spin": "singlet", "reacting_bonds": ["Ru–C 2.15 Å, order 0.51; summed over that group's 5 donor atoms, 2.79"], "charges_e": ["Ru +0.38"], "dipole_D": 2.13, "symmetry_number": 2}, "SiH4": {"spin": "singlet", "reacting_bonds": ["H–Si 1.48 Å, order 0.96"], "dipole_D": 0.0, "symmetry_number": 12}, "Ru(SiH3)(dmpd)": {"search": "This form is from a further search, which started from a like molecule's form. It's 14 kJ/mol under the first search's in ωB97M-V, from which the path was sought.", "spin": "singlet", "reacting_bonds": ["Ru–Si 2.24 Å, order 1.01"], "charges_e": ["Ru +0.23"], "dipole_D": 2.09, "symmetry_number": 1}, "Hdmpd": {"spin": "singlet", "reacting_bonds": ["H–C 1.10 Å, order 0.96"], "dipole_D": 0.53, "symmetry_number": 1}}, "reaction_enthalpy_at_298_K_kJ_mol": {"ωB97M-V": 177.3, "PW6B95-D3(BJ)": 171.1, "PBE0-D3(BJ)": 169.8, "r²SCAN-D4": 174.6, "range": "7.5 kJ/mol, 4% of their mean size", "signs": "agree"}, "of_which_zero_point_kJ_mol": -1.0, "reaction_entropy_at_298_K_J_mol_K": 100.2, "ωB97M-V_reaction_free_energy_at_1_bar_kJ_mol": {"100 °C": 140.4, "200 °C": 131.1, "300 °C": 122.0, "400 °C": 113.0}, "paths": [{"whole_spin": "singlet", "tries": 104, "path": "The lowest found. A lower one may exist.", "stages": [{"saddle_between": "the reactants' complex and the products' complex, by descents on the potential, whose saddle is like this one", "imaginary_mode_cm-1": "720i", "enthalpy_over_the_free_reactants_at_298_K_kJ_mol": {"ωB97M-V": 57.2, "PW6B95-D3(BJ)": 64.5, "PBE0-D3(BJ)": 45.9, "r²SCAN-D4": 49.5, "signs": "agree"}, "of_which_zero_point_kJ_mol": 5.2, "entropy_at_298_K_J_mol_K": -151.3, "parting": ["Ru–C 2.17 Å, order 0.61; summed over that group's 5 donor atoms, 1.97", "H–Si 2.01 Å, order 0.20"], "forming": ["Ru–Si 2.38 Å, order 0.80", "H–C 1.57 Å, order 0.29"], "other_bonds_between_the_two": ["Ru–H 1.59 Å, order 0.47", "C–Si 2.62 Å, order 0.17"], "charge_on_the_first_reactants_atoms_e": 0.17, "structure_Å": "Ru 0.00 0.00 0.00; C 1.18 1.30 1.42; H 1.25 2.37 1.23; H 2.14 0.80 1.53; C 0.02 0.85 2.07; C -0.99 1.83 2.63; H -0.83 1.91 3.72; H -2.02 1.51 2.46; H -0.84 2.83 2.21; C -0.35 -0.54 2.12; H -1.31 -0.77 2.58; C 0.33 -1.64 1.49; C 1.50 -1.45 0.72; H 1.78 -2.31 0.09; H 2.35 -0.88 1.08; C -0.31 -3.00 1.61; H 0.17 -3.53 2.45; H -1.39 -2.95 1.80; H -0.13 -3.60 0.70; C 0.59 -0.23 -2.07; H -0.18 0.05 -2.79; H 1.07 -1.19 -2.28; C 1.38 0.80 -1.49; C 2.87 0.59 -1.29; H 3.26 1.15 -0.43; H 3.12 -0.47 -1.17; H 3.40 0.96 -2.18; C 0.97 2.21 -1.78; H 1.68 2.84 -2.34; C -0.24 2.65 -1.45; C -1.17 1.76 -0.66; H -1.51 2.29 0.24; H -2.09 1.65 -1.27; C -0.78 4.00 -1.85; H -1.67 3.89 -2.49; H -1.09 4.58 -0.97; H -0.03 4.59 -2.41; Si -1.38 -1.62 -1.06; H -0.61 -2.82 -1.52; H -2.15 -1.15 -2.26; H -1.53 0.26 -0.36; H -2.45 -2.19 -0.17"}], "lowest_complexes_found": [{"what": "the products' complex", "enthalpy_over_the_free_reactants_at_298_K_kJ_mol": {"ωB97M-V": -80.0, "PW6B95-D3(BJ)": -76.2, "PBE0-D3(BJ)": -85.2, "r²SCAN-D4": -74.1, "range": "11.1 kJ/mol, 14% of their mean size", "signs": "agree"}, "entropy_at_298_K_J_mol_K": -150.3, "parting": ["Ru–C 2.15 Å, order 0.50; summed over that group's 5 donor atoms, 2.25", "H–Si 2.77 Å, order 0.00"], "forming": ["Ru–Si 2.36 Å, order 0.84", "H–C 1.10 Å, order 0.95"], "other_bonds_between_the_two": ["C–Si 2.90 Å, order 0.13", "C–Si 2.84 Å, order 0.12"], "charge_on_the_first_reactants_atoms_e": 0.15}]}], "rates": {"°C": [200, 300], "log10_rate_constant_cm3_per_molecule_and_s": {"PW6B95-D3(BJ)": [-28.4, -23.3, -20.3, -18.9], "PBE0-D3(BJ)": [-28.2, -23.2, -19.9, -17.8], "r²SCAN-D4": [-28.8, -23.7, -20.4, -18.2]}, "ωB97M-V_log10_chance_per_collision": [-19.8, -14.7, -11.3, -9.3], "ωB97M-V_limited_at_300_°C_by": "the products' parting, so this is only a ceiling, and the need to line up can make the real rate far lower", "ωB97M-V_tunnelling_factor_at_the_highest_saddle": [1.0, 1.0, 1.0, 1.0]}, "doubts": ["Some of these results are doubtful; see the notes after them."], "notes_on_the_results": {"doubts": ["On the potential the singlet saddle's descent towards the reactants stops in a strained form, about 46 kJ/mol over them. The way between the two wasn't sought, so the barrier may be higher.", "In the product an atom bridges the metal and a Si (Si–H 1.69 Å, order 0.55), which its formula doesn't show."]}, "run_times": ["search over shapes, conformers and spins, with the learned potential OrbMol-v2 (37 atoms): 268 s on 16 vCPUs (AMD EPYC).", "ωB97X-D3(BJ) relaxations and vibrations, and single points in four functionals, in PySCF, 3 runs (23 to 37 atoms): 1,146 to 5,352 s each on 16 vCPUs (AMD EPYC, Intel Xeon).", "search over shapes, conformers and spins, with the learned potential OrbMol-v2, 3 runs (5 to 23 atoms): 13 to 131 s each on 4 vCPUs (AMD EPYC, Intel Xeon).", "ωB97X-D3(BJ) relaxations and vibrations, and single points in four functionals, in PySCF (5 atoms): 24 s on 4 vCPUs (AMD EPYC).", "ωB97X-D3(BJ) relaxations and vibrations, and single points in four functionals, in PySCF (19 atoms): 554 s on 8 vCPUs (AMD EPYC).", "search for a reaction's path, with the learned potential OrbMol-v2 (42 atoms): 4,158 s on 16 vCPUs (AMD EPYC).", "ωB97X-D3(BJ) saddle search and vibrations, and single points in four functionals, in PySCF (42 atoms): 10,188 s on 16 vCPUs (Intel Xeon).", "ωB97X-D3(BJ) relaxation of a complex, its vibrations, and single points in four functionals, in PySCF (42 atoms): 11,771 s on 16 vCPUs (AMD EPYC)."]}